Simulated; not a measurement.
{"series": "Ni at the Σ9 (114)[1-10] symmetric tilt boundary of fcc metals", "what_changes": "the host", "about": "These values are gathered from the members' own records, and the series may have further members that aren't given here. A pair of members is compared in the methods that have both. The methods disagree on it if two put it in opposite orders, each by more than any stated margin, and it's otherwise too close to tell if one is within that margin. Signs are counted likewise. A percentage is null where the mean size is within the margin. Agreement between methods doesn't show that they're right.", "quantities": [{"quantity": "segregation energy, in eV: the guest's lowest form at the boundary less its lowest in the bulk, so negative where it's bound", "methods_and_checks": ["r²SCAN relaxations, from a learned potential's search, with the other methods as single points on those structures, scaled to their own lattices. They're at 0 K, with one guest in a small periodic cell. In our tests on 14 cases in metals, twice the area moved the lowest segregation energy by 0.04 eV on average (6% of the mean size, and at most 0.20 eV), and the change in the work of separation by 0.05 eV on average (5% of the mean size, and at most 0.39 eV). Harder searches on other potentials found a form over 0.05 eV lower, in the bulk or at the boundary, in none of 40 random cases, and on the faces in 1 of 40. This sort missed its lab check, of segregation energies in metals. Differences between guests' enthalpies in one metal were off by 0.43 eV, or 139% of their measured size. The median of three of our higher-energy boundaries stood for a polycrystal. Ours is the lowest site's energy at 0 K, while a measurement is made hot, and averages over many sites."], "members": [{"member": "Cu", "r²SCAN": 0.01, "PBEsol": 0.01, "RPBE": 0.0}, {"member": "Rh", "r²SCAN": -0.21, "PBEsol": -0.26, "RPBE": -0.21}], "agreement": {"margin": 0.05, "all methods": {"on_each_member's_sign": {"agree": 1, "disagree": 0, "too_close_to_tell": 1}, "on_each_pair's_order": {"agree": 1, "disagree": 0}}, "PBEsol against r²SCAN": {"on_each_member's_sign": {"agree": 1, "disagree": 0, "too_close_to_tell": 1}, "on_each_pair's_order": {"agree": 1, "disagree": 0}, "mean_difference": -0.025, "mean_absolute_difference_as_percent_of_the_mean_size": 22.7, "mean_absolute_difference_in_changes_between_members_as_percent_of_their_mean_size": 22.7}, "RPBE against r²SCAN": {"on_each_member's_sign": {"agree": 1, "disagree": 0, "too_close_to_tell": 1}, "on_each_pair's_order": {"agree": 1, "disagree": 0}, "mean_difference": -0.005, "mean_absolute_difference_as_percent_of_the_mean_size": 4.5, "mean_absolute_difference_in_changes_between_members_as_percent_of_their_mean_size": 4.5}}}, {"quantity": "change in the ideal work of separation, in eV for each guest, when the boundary is parted into two free faces, with the guest in its lowest form on or just under either face", "methods_and_checks": ["r²SCAN relaxations, from a learned potential's search, with the other methods as single points on those structures, scaled to their own lattices. They're at 0 K, with one guest in a small periodic cell. In our tests on 14 cases in metals, twice the area moved the lowest segregation energy by 0.04 eV on average (6% of the mean size, and at most 0.20 eV), and the change in the work of separation by 0.05 eV on average (5% of the mean size, and at most 0.39 eV). Harder searches on other potentials found a form over 0.05 eV lower, in the bulk or at the boundary, in none of 40 random cases, and on the faces in 1 of 40. This sort passed its lab check, of the sign of a guest's effect on cohesion in metals. Most of those measurements are loose, and the size of the change is unchecked."], "members": [{"member": "Cu", "r²SCAN": 0.06, "PBEsol": 0.07, "RPBE": 0.06}, {"member": "Rh", "note": "In r²SCAN, on the faces, the cell without the guest is magnetic, which may be an artefact. So its faces are metastable, and the value of a guest that disturbs them is unsure by up to about 0.5 eV.", "r²SCAN": -0.13, "PBEsol": -0.05, "RPBE": -0.05}], "agreement": {"margin": 0.05, "all methods": {"on_each_member's_sign": {"agree": 1, "disagree": 0, "too_close_to_tell": 1}, "on_each_pair's_order": {"agree": 1, "disagree": 0}}, "PBEsol against r²SCAN": {"on_each_member's_sign": {"agree": 1, "disagree": 0, "too_close_to_tell": 1}, "on_each_pair's_order": {"agree": 1, "disagree": 0}, "mean_difference": 0.045, "mean_absolute_difference_as_percent_of_the_mean_size": 47.4, "mean_absolute_difference_in_changes_between_members_as_percent_of_their_mean_size": 36.8}, "RPBE against r²SCAN": {"on_each_member's_sign": {"agree": 1, "disagree": 0, "too_close_to_tell": 1}, "on_each_pair's_order": {"agree": 1, "disagree": 0}, "mean_difference": 0.04, "mean_absolute_difference_as_percent_of_the_mean_size": 42.1, "mean_absolute_difference_in_changes_between_members_as_percent_of_their_mean_size": 42.1}}}]}